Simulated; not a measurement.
{"series": "Single impacts of an atom at 25 eV on Si(100)-(2×1), with one Br on each dimer atom, along the normal, aimed at a point 0.1 Å from the highest Si atom", "what_changes": "the projectile", "about": "These values are gathered from the members' own records, and the series may have further members that aren't given here. A pair of members is compared in the methods that have both. The methods disagree on it if two put it in opposite orders, each by more than any stated margin, and it's otherwise too close to tell if one is within that margin. Signs are counted likewise. A percentage is null where the mean size is within the margin. Agreement between methods doesn't show that they're right.", "quantities": [{"quantity": "the share of its energy that the projectile takes away, in %", "methods_and_checks": ["Each value is from one trajectory of a neutral atom into a slab at rest, by Born–Oppenheimer dynamics in VASP in the functional that is named. It hasn't been checked against measurements. The periodic cells are small, which can change what leaves and the damage. Such cells were tested against much larger ones with Ar, on a learned potential. Where either cell lost an atom off its top, both lost as many in about 70%. The counts of broken bonds differed by 28% of their mean. Bonds are judged by distance."], "members": [{"member": "H", "note": "In r²SCAN: The H is reflected, and keeps 22.52 eV (90.1% of its energy). Nothing else leaves within 101 fs. No bond is left broken or new. Its own record lists a doubt.", "r²SCAN": 90.1}, {"member": "He", "note": "In r²SCAN: The He goes right through the slab, and keeps 16.89 eV (67.6% of its energy). Nothing else leaves within 166 fs. The impact reaches the slab's back, so the slab wasn't relaxed. Its own record lists a doubt."}, {"member": "F", "note": "In r²SCAN: The F stays, and once relaxed lies 1.4 Å above the host's top, bonded to 1 Si (1.61 Å). Knocked off the top: Br. Once relaxed, the slab's remaining atoms are within 0.2 Å of their places, and no bond between them is broken or new. Its own record lists a doubt.", "r²SCAN": 0.0}, {"member": "Ne", "note": "In r²SCAN: The Ne is reflected, and keeps 9.25 eV (37.0% of its energy). Nothing else leaves within 499 fs. Once relaxed, atoms of the slab that have moved by over 1 Å: 2 Br (the deepest began 2.1 Å above the host's top). The furthest move is 3.52 Å. Bonds between its remaining atoms that are broken: 1 Si–Br and 1 Si–Si. New ones: 2 Si–Br (2.36 to 2.42 Å).", "r²SCAN": 37.0}, {"member": "Cl", "note": "In r²SCAN: The Cl is reflected, and keeps 3.14 eV (12.5% of its energy). Nothing else leaves within 603 fs. Once relaxed, atoms of the slab that have moved by over 1 Å: 2 Si and 3 Br (the deepest began level with the host's top), of which 1 took a like atom's place. The furthest move is 3.92 Å. Bonds between its remaining atoms that are broken: 2 Si–Br and 2 Si–Si. New ones: 4 Si–Br (2.24 to 2.45 Å).", "r²SCAN": 12.5}, {"member": "Ar", "note": "In r²SCAN: The Ar is reflected, and keeps 4.70 eV (18.8% of its energy). Nothing else leaves within 570 fs. Once relaxed, atoms of the slab that have moved by over 1 Å: 3 Si and 2 Br (the deepest began level with the host's top). The furthest move is 5.02 Å. Bonds between its remaining atoms that are broken: 3 Si–Si and 1 Si–Br. New ones: 3 Si–Br and 1 Si–Si (2.35 to 2.48 Å).", "r²SCAN": 18.8}, {"member": "Br", "note": "In r²SCAN: The Br stays, and once relaxed lies 2.3 Å above the host's top, bonded to 1 Si (2.23 Å). Nothing leaves within 516 fs. Once relaxed, atoms of the slab that have moved by over 1 Å: 1 Si and 3 Br (the deepest began 4.0 Å beneath the host's top), of which 1 took a like atom's place. The furthest move is 9.04 Å. Bonds between its remaining atoms that are broken: 3 Si–Br and 1 Si–Si. New ones: 6 Si–Br (2.24 to 2.84 Å).", "r²SCAN": 0.0}, {"member": "Kr", "note": "In r²SCAN: The Kr is reflected, and keeps 0.95 eV (3.8% of its energy). Nothing else leaves within 641 fs. Once relaxed, atoms of the slab that have moved by over 1 Å: 2 Br (the deepest began 2.1 Å above the host's top), of which 1 took a like atom's place. The furthest move is 9.10 Å. Bonds between its remaining atoms that are broken: 2 Si–Br and 1 Si–Si. New ones: 5 Si–Br (2.23 to 2.84 Å).", "r²SCAN": 3.8}, {"member": "Xe", "note": "In r²SCAN: The Xe is reflected, and keeps 1.75 eV (7.0% of its energy). Nothing else leaves within 699 fs. Once relaxed, atoms of the slab that have moved by over 1 Å: 1 Si and 1 Br (the deepest began 4.0 Å beneath the host's top). The furthest move is 9.05 Å. Bonds between its remaining atoms that are broken: 1 Si–Br and 1 Si–Si. New ones: 4 Si–Br (2.26 to 2.84 Å).", "r²SCAN": 7.0}]}, {"quantity": "the projectile's greatest depth beneath the host's highest atom, in Å", "methods_and_checks": ["Each value is from one trajectory of a neutral atom into a slab at rest, by Born–Oppenheimer dynamics in VASP in the functional that is named. It hasn't been checked against measurements."], "members": [{"member": "H", "note": "Its own record lists a doubt.", "r²SCAN": -0.5}, {"member": "He", "note": "It goes right through the slab. Its own record lists a doubt."}, {"member": "F", "note": "Its own record lists a doubt.", "r²SCAN": 0.21}, {"member": "Ne", "r²SCAN": -2.81}, {"member": "Cl", "r²SCAN": -2.85}, {"member": "Ar", "r²SCAN": -3.12}, {"member": "Br", "r²SCAN": -1.05}, {"member": "Kr", "r²SCAN": -2.76}, {"member": "Xe", "r²SCAN": -1.52}]}, {"quantity": "the greatest kinetic energy of any of the slab's atoms, in eV", "methods_and_checks": ["Each value is from one trajectory of a neutral atom into a slab at rest, by Born–Oppenheimer dynamics in VASP in the functional that is named. It hasn't been checked against measurements."], "members": [{"member": "H", "note": "Its own record lists a doubt.", "r²SCAN": 1.77}, {"member": "He", "note": "Its own record lists a doubt.", "r²SCAN": 1.68}, {"member": "F", "note": "Its own record lists a doubt.", "r²SCAN": 8.69}, {"member": "Ne", "r²SCAN": 8.43}, {"member": "Cl", "r²SCAN": 12.75}, {"member": "Ar", "r²SCAN": 13.14}, {"member": "Br", "r²SCAN": 15.98}, {"member": "Kr", "r²SCAN": 15.51}, {"member": "Xe", "r²SCAN": 15.56}]}, {"quantity": "the potential energy at the step with the greatest force on the projectile, in eV", "methods_and_checks": ["Single points in VASP on structures from one r²SCAN trajectory for each member, counted from the slab at rest and the projectile far away. All the methods share those structures, and what an impact leaves is partly chance, so their agreement doesn't make a jump between members a trend. No such energy has been checked against a measurement."], "members": [{"member": "H", "note": "Its own record lists a doubt.", "r²SCAN": 16.85, "r²SCAN+rVV10": 16.83, "PBEsol": 16.65, "RPBE": 17.0}, {"member": "He", "note": "Its own record lists a doubt.", "r²SCAN": 14.27, "r²SCAN+rVV10": 14.21, "PBEsol": 13.58, "RPBE": 14.25}, {"member": "F", "note": "Its own record lists a doubt.", "r²SCAN": 11.85, "r²SCAN+rVV10": 11.77, "PBEsol": 11.02, "RPBE": 12.26}, {"member": "Ne", "r²SCAN": 14.86, "r²SCAN+rVV10": 14.78, "PBEsol": 14.25, "RPBE": 15.1}, {"member": "Cl", "r²SCAN": 12.75, "r²SCAN+rVV10": 12.61, "PBEsol": 11.85, "RPBE": 13.03}, {"member": "Ar", "r²SCAN": 14.56, "r²SCAN+rVV10": 14.43, "PBEsol": 13.66, "RPBE": 14.67}, {"member": "Br", "r²SCAN": 10.21, "r²SCAN+rVV10": 10.05, "PBEsol": 9.35, "RPBE": 10.57, "HSE06": 10.19}, {"member": "Kr", "r²SCAN": 11.62, "r²SCAN+rVV10": 11.47, "PBEsol": 10.82, "RPBE": 11.8}, {"member": "Xe", "r²SCAN": 9.86, "r²SCAN+rVV10": 9.67, "PBEsol": 9.04, "RPBE": 10.04}], "agreement": {"margin": 0.2, "all methods": {"on_each_member's_sign": {"agree": 9, "disagree": 0}, "on_each_pair's_order": {"agree": 34, "disagree": 0, "too_close_to_tell": 2}}, "r²SCAN+rVV10 against r²SCAN": {"on_each_member's_sign": {"agree": 9, "disagree": 0}, "on_each_pair's_order": {"agree": 36, "disagree": 0}, "mean_difference": -0.112, "mean_absolute_difference_as_percent_of_the_mean_size": 0.9, "mean_absolute_difference_in_changes_between_members_as_percent_of_their_mean_size": 2.4}, "PBEsol against r²SCAN": {"on_each_member's_sign": {"agree": 9, "disagree": 0}, "on_each_pair's_order": {"agree": 34, "disagree": 0, "too_close_to_tell": 2}, "mean_difference": -0.734, "mean_absolute_difference_as_percent_of_the_mean_size": 5.7, "mean_absolute_difference_in_changes_between_members_as_percent_of_their_mean_size": 8.0}, "RPBE against r²SCAN": {"on_each_member's_sign": {"agree": 9, "disagree": 0}, "on_each_pair's_order": {"agree": 36, "disagree": 0}, "mean_difference": 0.21, "mean_absolute_difference_as_percent_of_the_mean_size": 1.7, "mean_absolute_difference_in_changes_between_members_as_percent_of_their_mean_size": 5.6}}}, {"quantity": "the lasting energy of the relaxed slab and of all that left it, in eV", "methods_and_checks": ["Single points in VASP on structures from one r²SCAN trajectory for each member, counted from the slab at rest and the projectile far away. All the methods share those structures, and what an impact leaves is partly chance, so their agreement doesn't make a jump between members a trend. No such energy has been checked against a measurement. The periodic cells are small, which can change what leaves and the damage. Such cells were tested against much larger ones with Ar, on a learned potential. Where either cell lost an atom off its top, both lost as many in about 70%. The counts of broken bonds differed by 28% of their mean. Bonds are judged by distance."], "members": [{"member": "H", "note": "No bond is left broken or new. Its own record lists a doubt."}, {"member": "He", "note": "The impact reaches the slab's back, so the slab wasn't relaxed. Its own record lists a doubt."}, {"member": "F", "note": "One k-point couples the damage to its periodic images, so each method's value includes +0.04 eV, by which a shifted 2×2 mesh changes r²SCAN's on the same structures. Its own record lists a doubt.", "r²SCAN": -2.2, "r²SCAN+rVV10": -2.1, "PBEsol": -2.35, "RPBE": -2.28}, {"member": "Ne", "note": "One k-point couples the damage to its periodic images, so each method's value includes +0.16 eV, by which a shifted 2×2 mesh changes r²SCAN's on the same structures.", "r²SCAN": 3.11, "r²SCAN+rVV10": 3.02, "PBEsol": 2.6, "RPBE": 3.21}, {"member": "Cl", "note": "One k-point couples the damage to its periodic images, so each method's value includes +0.17 eV, by which a shifted 2×2 mesh changes r²SCAN's on the same structures.", "r²SCAN": 3.81, "r²SCAN+rVV10": 3.69, "PBEsol": 3.22, "RPBE": 3.85}, {"member": "Ar", "note": "One k-point couples the damage to its periodic images, so each method's value includes +0.25 eV, by which a shifted 2×2 mesh changes r²SCAN's on the same structures.", "r²SCAN": 4.17, "r²SCAN+rVV10": 4.04, "PBEsol": 3.49, "RPBE": 4.15}, {"member": "Br", "note": "One k-point couples the damage to its periodic images, so each method's value includes +0.32 eV, by which a shifted 2×2 mesh changes r²SCAN's on the same structures.", "r²SCAN": 4.45, "r²SCAN+rVV10": 4.13, "PBEsol": 3.09, "RPBE": 4.84}, {"member": "Kr", "note": "One k-point couples the damage to its periodic images, so each method's value includes +0.28 eV, by which a shifted 2×2 mesh changes r²SCAN's on the same structures.", "r²SCAN": 5.82, "r²SCAN+rVV10": 5.72, "PBEsol": 4.81, "RPBE": 5.52}, {"member": "Xe", "note": "One k-point couples the damage to its periodic images, so each method's value includes +0.28 eV, by which a shifted 2×2 mesh changes r²SCAN's on the same structures.", "r²SCAN": 5.91, "r²SCAN+rVV10": 5.81, "PBEsol": 4.89, "RPBE": 5.62}], "agreement": {"margin": 0.3, "all methods": {"on_each_member's_sign": {"agree": 7, "disagree": 0}, "on_each_pair's_order": {"agree": 17, "disagree": 1, "too_close_to_tell": 3}}, "r²SCAN+rVV10 against r²SCAN": {"on_each_member's_sign": {"agree": 7, "disagree": 0}, "on_each_pair's_order": {"agree": 19, "disagree": 0, "too_close_to_tell": 2}, "mean_difference": -0.109, "mean_absolute_difference_as_percent_of_the_mean_size": 3.3, "mean_absolute_difference_in_changes_between_members_as_percent_of_their_mean_size": 4.5}, "PBEsol against r²SCAN": {"on_each_member's_sign": {"agree": 7, "disagree": 0}, "on_each_pair's_order": {"agree": 17, "disagree": 0, "too_close_to_tell": 4}, "mean_difference": -0.76, "mean_absolute_difference_as_percent_of_the_mean_size": 18.1, "mean_absolute_difference_in_changes_between_members_as_percent_of_their_mean_size": 16.7}, "RPBE against r²SCAN": {"on_each_member's_sign": {"agree": 7, "disagree": 0}, "on_each_pair's_order": {"agree": 18, "disagree": 0, "too_close_to_tell": 3}, "mean_difference": -0.0229, "mean_absolute_difference_as_percent_of_the_mean_size": 4.1, "mean_absolute_difference_in_changes_between_members_as_percent_of_their_mean_size": 9.8}}}]}